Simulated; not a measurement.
{"formula": "Ga2GePo", "space_group": "I-42d", "property": "plasma frequency and Fermi velocity", "method": {"name": "r²SCAN+rVV10", "program": "The DFT code and BoltzTraP2 26.3.1", "known_error": "In our tests on 28 metals, its plasma frequencies missed the measured ones by 13% in the median and were mostly too high, most of all in the magnets Fe and FeSn, at 1.7 and 2.6 times the measured."}, "notes": ["The remaining notes are on the crystal's structure and ground state.", "Nearly all the compounds of Po from which the hull is built are copies of like elements' compounds, so a missing competing phase is likelier than usual."], "caution": "Some of these results are doubtful; see the notes after them.", "values": {"plasma_frequency_eV": null, "rms_fermi_velocity_1e5_m_per_s": null, "resistivity_times_mean_free_path_1e-16_ohm_m2": null}, "structure": {"cell": {"a": 6.04, "c": 12.055}, "sites": [["Ga", "8d", 0.1952, 0.25, 0.125], ["Ge", "4a", 0, 0, 0], ["Po", "4b", 0, 0, 0.5]], "relaxed_in": "r²SCAN+rVV10", "starting_structure": "a guess, made by putting other elements into another crystal's structure, with its cell estimated from like compounds, by learned potentials and a fit to DFT's volumes"}, "ground_state": {"method": "r²SCAN+rVV10", "program": "dft", "energy_above_hull_meV_per_atom": 6, "magnetic_order": "none"}, "notes_on_the_results": {"notes": ["BoltzTraP2 interpolated the bands from 13022 irreducible k-points. The sums over the Fermi surface are at 300 K, without spin–orbit coupling. The plasma frequency is Drude's, unscreened. All electrons are taken to have one mean free path λ, which isn't calculated. Correlations that make electrons heavier are left out. The figures below failed a check, so they are only a guide, and aren't given as values.", "The plasma frequency is 0.15 eV in the ab plane and 0.12 along c, with a root mean square of 0.14. The root-mean-square velocity is 6.90 × 10⁵ m/s. On their own k-mesh, these sums have 0.000 states per eV and atom at the Fermi level.", "The resistivity times λ is 20000 × 10⁻¹⁶ Ω m² in the ab plane and 29000 along c, with a harmonic mean of 22000. A product of over 999 isn't given as a value, since it is only rough, and the k-mesh's noise can make it far too low.", "With under 0.02 states per eV and atom at the Fermi level the sums are unsure, since the k-meshes may miss or misjudge such small pockets of carriers. The valence and conduction bands overlap by next to nothing, if at all, so the number of carriers depends strongly on the temperature.", "A plasma frequency under 0.2 eV may be mostly the k-mesh's noise.", "The remaining notes are on the crystal's structure and ground state.", "The ground state's bands, in r²SCAN+rVV10, touch or overlap only slightly, and that functional can close a real gap."]}, "run_times": {"this_property": ["r²SCAN+rVV10 single point with band energies (8 atoms, 200 k-points, bands at 46 k-points): 85 s on 4 vCPUs (Intel Xeon).", "r²SCAN+rVV10 single point with band energies, 17 runs (8 atoms, 200 k-points): from 25 s (bands at 100 k-points) to 7.9 min (bands at 2,605 k-points) on 16 vCPUs (Intel Xeon), summing to 54 min.", "BoltzTraP2, band interpolation and Boltzmann transport, 5 runs (8 atoms): from 2 s (4 bands, 46 irreducible k-points) to 21 s (5 bands, 1,590 irreducible k-points) on 4 vCPUs (AMD EPYC), summing to 35 s.", "BoltzTraP2, band interpolation and Boltzmann transport, 2 runs (8 atoms, 5 bands): 94 s (4,641 irreducible k-points) and 12 min (13,022 irreducible k-points) on 32 vCPUs (AMD EPYC).", "Together these used 22 vCPU-hours."]}}